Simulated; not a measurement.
{"property": "local vibrational modes of a defect", "host": "cubic BN", "formula": "BN", "defect": "C on a site of N paired with Mg on a site of B", "symbol": "C_N–Mg_B", "charge": "-1", "space_group_of_the_host": "F-43m", "series": ["Local modes of C on a site of N paired with another defect, in cubic BN", "Local modes of C_N–Mg_B in cubic BN, by charge", "Local modes of C_N–Mg_B(-1) across hosts"], "method": "Every value is calculated by DFT, and not measured, in the plane-wave PAW program VASP 6.6.1, and is in the meta-GGA r²SCAN unless it's under another method's name. The cell has 96 sites, on the lattice of r²SCAN in our DFT code, with one mean-value k-point, a cutoff of 500 eV and the PAW files B_GW, C_GW_new, Mg and N_GW_new. Its charge has a uniform background, and its forces no correction for that. Each run began with a rough one in PBEsol, from neutral atoms, whose mismatch in charge can set off a BRMIX warning there. The form and spin that it starts from were the lowest at this charge in HSE06, in a search of many sites, shapes and spins in our DFT code, on an earlier build, in which this charge is stable for some Fermi levels. That leaves out states whose carrier spreads into the host's bands. Such a search misses a lower form in about 4% of cases. r²SCAN relaxed that start, and moved the light atom (C#1) by ±0.02 Å along three axes. The other force constants began as the perfect supercell's in r²SCAN, with guessed springs for new bonds. Those that a local mode needs were then calculated, by further moves along it, until at least 95% of it lay along calculated moves. That analysis is by our own code. To compare methods, the screened hybrid HSE06 and the GGAs PBEsol and RPBE were each set to relax the defect in that cell, and to move one light atom there along its stiffest axis. All keep that one lattice. Each method's own would change its values. There is no dispersion term, spin–orbit coupling, temperature or zero-point expansion of the lattice.", "lab_check": "For modes of heavier atoms, r²SCAN passed a check against 45 measured lines in semiconductors, with none in an oxide. It found no mode for one. Its harmonic values of the rest were 2.0% off on average and 9% at worst, and its changes between defects in one host were 8% off, with the right sign in 269 of the 270 that were over 3%. HSE06 was about 2% off, and PBEsol and RPBE 3 to 4% too low. Over both H and heavier atoms, 45 isotope shifts were 4.6% off. Most of the measured lines were read in abstracts, reviews and tables, and no mode in a gap of the host's bands was among them.", "known_error": "In 95 defects in oxides, nitrides and other crystals with wide gaps, a cell of about twice this size changed local modes by 0.5% on average and 2.6% at most, but for one that relaxed otherwise. A 2×2×2 k-mesh changed those of about 120 defects by 0.2% on average and 3% at most. Harder PAW files at 950 eV changed 115 defects' modes by 0.5% on average and 7% at most. Moving every atom changed three defects' by at most 0.2%. A mode near a band's edge can count as local in one cell and not in another, and one can be missed if it's weakly localised, above all in a gap, or if it lies mostly on a displaced neighbour. Under 1,000 cm⁻¹ HSE06's values, which come from its forces, are now and then rough. ", "definitions": "A local mode here lies outside the perfect crystal's phonon bands (over 1% above their top, or in a gap and 2.5% clear of them), and has at least 30% of its kinetic energy on the light atoms and their neighbours. The defect's other atoms may have modes of their own, which are given apart, and only where they were calculated and lie over 2% above the bands. The point group is that of the atoms within about 3 Å of the defect, to 0.05 Å. Modes that it makes degenerate are given as one, at their mean, since the cell's shape and its k-points can split them, and can lower the point group too. Wavenumbers are harmonic unless they're called anharmonic, and are for each element's commonest isotope. Whether a mode shows in infrared absorption or Raman scattering isn't calculated. A light atom's force constants and own wavenumbers are with every other atom held, along its three principal axes, and aren't lines of a spectrum. Its quartiles are those of the wavenumbers among which its kinetic energy along that axis is shared once all atoms move. Inside the host's bands these are rough, since they rest mostly on the perfect crystal's force constants, and are no sharp lines. A small v is a vacancy.", "structure_in_r²SCAN": {"shape": "One C lies 0.35 Å from a 4-fold site of N, with 3 B at 1.53 Å and 1 Mg at 1.86 Å. One Mg lies on a 4-fold site of B, with 3 N at 1.82 Å and 1 C at 1.86 Å. Those two atoms are 1.86 Å apart.", "point_group": "C3v", "atoms_Å": {"C#1": "0.000 0.000 0.000", "B#2": "1.111 -0.740 0.740", "B#3": "-0.739 1.121 0.732", "B#4": "-0.738 -0.731 -1.123", "Mg#5": "1.058 1.083 -1.085"}, "largest_force_left_eV/Å": 0.007}, "electrons_in_r²SCAN": {"net_spin_μB": 1, "moments_in_the_atoms'_spheres_μB": {"C#1": 0.46, "Mg#5": 0.08}, "least_gap_within_one_spin_at_the_k_point_eV": 2.81, "energies_of_other_net_spins_above_it_unrelaxed_eV": {"3 μB": 5.47}}, "top_of_the_host's_phonon_bands_in_r²SCAN": "1312 cm⁻¹, from the force constants of a perfect cell of 216 sites. Those lack the long-range field of the longest longitudinal optical waves, which may lie higher, or in a gap. Without that field a gap among the optical bands can also close, and a mode in it then isn't listed.", "local_modes": "In r²SCAN none was found about C#1, whose motion is shared among the host's own modes, or only weakly localised.", "light_atoms_in_r²SCAN": [{"atom": "C#1", "neighbours_Å": {"B#2": 1.526, "B#3": 1.53, "B#4": 1.53, "Mg#5": 1.862}, "principal_axes": [{"axis": "0.78 -0.43 0.45", "force_constant_eV/Å²": 44.5, "own_wavenumber_cm⁻¹": 1005, "quartiles_cm⁻¹": [610, 1070, 1300]}, {"axis": "-0.02 0.70 0.71", "force_constant_eV/Å²": 43.5, "own_wavenumber_cm⁻¹": 992, "quartiles_cm⁻¹": [620, 1070, 1240]}, {"axis": "0.63 0.56 -0.54", "force_constant_eV/Å²": 39.2, "own_wavenumber_cm⁻¹": 942, "quartiles_cm⁻¹": [900, 1030, 1090]}]}], "own_wavenumber_of_C#1_along_its_stiffest_axis": {"by_method_cm⁻¹": {"r²SCAN": 1005, "HSE06": 1004, "PBEsol": 990, "RPBE": 999}, "methods'_range_as_%_of_their_mean": 1.4}, "bonds_by_method_Å": {"mean from C#1 to B#2, B#3 and B#4": {"r²SCAN": 1.529, "HSE06": 1.533, "PBEsol": 1.53, "RPBE": 1.529}}, "host_crystal": {"primitive_cell_Å": ["1.8049 -1.8049 0.0000", "-1.8049 0.0000 -1.8049", "1.8049 1.8049 0.0000"], "supercell_matrices": {"96 sites": [[2, -2, 0], [4, 3, 3], [-2, 1, 3]]}}, "run_times": ["r²SCAN relaxation, force constants and local modes, in VASP, in the small cell (96 atoms): 1,709 s on 16 vCPUs (AMD EPYC).", "HSE06 relaxation and displacements, in VASP, in the small cell (96 atoms): 814 s on 32 vCPUs (AMD EPYC).", "PBEsol relaxation and displacements, in VASP, in the small cell (96 atoms): 245 s on 16 vCPUs (AMD EPYC).", "RPBE relaxation and displacements, in VASP, in the small cell (96 atoms): 339 s on 16 vCPUs (AMD EPYC).", "r²SCAN single point at another spin, in VASP, in the small cell (96 atoms): 121 s on 16 vCPUs (AMD EPYC)."]}